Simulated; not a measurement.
{"material": "Fd-3m ZrW₂(111) on P-3m1 La₂O₃(0001)", "family": "metals on semiconductors and insulators", "design": {"substrate": "La2O3", "film": "ZrW2", "fit": 1}, "method": "One abrupt interface between two stoichiometric slabs in vacuum, at 0 K, with the film strained to the substrate. Indices are on the axes of each space group's standard setting. Each crystal was relaxed beforehand in r²SCAN+rVV10 in VASP. The learned potential PET-MAD ranked its faces and endings, and with D3 chose the arrangement, and but for magnetic metals and some other magnets set the film's thinning and inner displacements and each slab's far face, which DFT holds as they are. r²SCAN+rVV10 in our DFT code (PAW, 480 eV, dipole correction) relaxed up to 6 Å on each side of the interface, and the same atoms of each slab alone, for up to three pairs of endings. The values are those of the pair with the highest work of separation less the cost of its two cuts, which is the potential's less what the bare slabs gain in DFT. Band edges are those of the unstrained bulk crystals in HSE06, plus any spin–orbit shift from r²SCAN in VASP, lined up by the atoms' potentials in each slab's middle, and followed to the interface along any field there.", "check_against_measurements": {"summary": "The barriers were compared with published measurements on 249 pairs, whatever face was measured and with a pair's two barriers related by its measured gap, and were 0.45 eV off for electrons and 0.53 for holes (root mean square), with the largest misses on wide gaps. Their differences between two substrates under one metal beat predicting none, though for electrons only narrowly without the gaps of over 5 eV, but those between two metals on one substrate didn't: they were 0.44 eV off against 0.38, though 70% of those measured at 0.2 eV or more had the right sign. The works were compared with those of 62 pairs, mostly from liquid drops on ceramics or glass and then raised by 28% (the median by which the solid metals' calculated surface energies exceed their liquids' measured surface tensions), and were 0.76 J/m² too high on average, most of all on nitrides, SiC and diamond, and their differences were worse than predicting none (1.04 against 0.54 J/m²). The dipole is unchecked. Where two metals' barriers were calculated to differ by 0.65 eV or more, the measured difference was typically a third of that, so a ranking of metals is the calculation's, and may not hold in real contacts. The 25 electron barriers that were calculated at 0.6 eV or less, with 1.5 eV or more for holes, were 0.5 eV too low on average. About a fifth of the library was added after this comparison: most of its magnets, ordered alloys and semimetals, every crystal of over 24 atoms, and those with Pr, Nd or a noble gas. Eleven electron barriers with those metals, seven of them Cr's, were then 0.77 eV off, or 0.43 without Cr on BN, which was 2.2 eV too low. Three more were stopped unfinished.", "properties": {"electron barrier": {"bar": "missed, with an error in a change of substrate of 0.63 eV, against a bar of 0.40 and 1.31 for predicting no change", "least_change_taken_as_resolved": "0.65 eV"}, "hole barrier": {"bar": "missed, with an error in a change of substrate of 0.80 eV, against a bar of 0.40 and 1.71 for predicting no change", "least_change_taken_as_resolved": "0.8 eV"}}, "failed": {"a barrier's change between two metals on one substrate": "an error of 0.44 eV, against a bar of 0.40 and 0.38 for predicting no change", "work of separation": "an error in a change of 1.04 J/m², against a bar of 0.45 and 0.54 for predicting no change"}}, "known_limit": "Against measurements of liquid metals on crystals with a gap, this method's works of separation did worse than predicting no change. They are those of ideal, clean faces, and can be many times the measured ones, above all on diamond, SiC and nitrides.", "warnings": ["Nothing tests how far the two crystals would react in time, or whether this interface could be grown. Other faces, endings or oxygen contents can give very different values."], "substrate": {"formula": "La2O3", "space_group": "P-3m1", "lattice_lengths_A": [3.924, 3.924, 6.077], "face": "(0001)", "cells_in_the_ending": 1, "outer_planes_before_relaxing": "O, La at 0.7 Å, O at 2.1 Å", "on_the_relaxed_bare_face": "each element's outermost atom lies at a depth of 0.0 Å for O and 0.6 Å for La", "hse06_gap_eV": 5.27, "r2scan_rvv10_gap_without_spin_orbit_coupling_eV": 4.18, "spin_orbit_coupling_included": true, "bare_ionisation_energy_eV": 6.37, "bare_electron_affinity_eV": 1.09}, "film": {"formula": "ZrW2", "space_group": "Fd-3m", "lattice_lengths_A": [7.607, 7.607, 7.607], "face": "(111)", "cells_in_the_ending": 1, "outer_planes_before_relaxing": "W₃, Zr at 1.6 Å, W at 2.2 Å, Zr at 2.7 Å", "on_the_relaxed_bare_face": "each element's outermost atom lies at a depth of 0.0 Å for W and 1.6 Å for Zr", "note": "The lattice lengths are the unstrained crystal's, and the bare levels the strained film's.", "bare_work_function_eV": 5.35}, "fit": "4 cells of ZrW₂(111) on 7 of La₂O₃(0001), with [01-1] along [5-4-10], in 93.3 Å² and 177 atoms; the film is strained by −3.5% and −3.5% in the plane and +2.5% along its normal", "values": {"electron_barrier_eV": 1.39, "hole_barrier_eV": 3.89, "work_of_separation_J_per_m2": 1.97, "shortest_distance_across_A": 2.0, "interface_dipole_eV": 2.87}, "standard_errors": {}, "definitions": {"electron_barrier_eV": "The substrate's conduction edge less the Fermi level.", "hole_barrier_eV": "The Fermi level less the substrate's valence edge.", "work_of_separation_J_per_m2": "The energy to part the interface into two relaxed slabs, with the film still strained.", "shortest_distance_across_A": "The shortest distance between an atom of the substrate and one of the film.", "interface_dipole_eV": "How far joining raises the film's levels against the substrate's, from where a common vacuum level puts them."}, "search": ["the learned potential PET-MAD, with D3's dispersion, relaxed 48 placings of 3 pairs of endings, and has a work of separation of 1.95 J/m² for this one", "La₂O₃ ends, before relaxing and in one cell of its face, in O, La at 0.7 Å, O at 2.1 Å", "ZrW₂ ends, before relaxing and in one cell of its face, in W₃, Zr at 1.6 Å, W at 2.2 Å, Zr at 2.7 Å"], "other_endings": ["in the same DFT with ZrW₂ ending in Zr, W at 0.5 Å, Zr at 1.1 Å, W₃ at 2.7 Å, which ranks 0.12 J/m² behind: electron barrier 1.43 eV, hole barrier 3.84 eV, dipole +1.20 eV and work of separation 1.85 J/m², with a bare work function of 3.72 eV for ZrW₂ and Zr–O nearest across (its joined cell's furthest atom, of O, moved 1.17 Å)", "in the same DFT with ZrW₂ ending in Zr, W₃ at 1.6 Å, which ranks 0.83 J/m² behind: electron barrier 1.48 eV, hole barrier 3.79 eV, dipole +0.12 eV and work of separation 1.46 J/m², with a bare work function of 2.70 eV for ZrW₂ and Zr–O nearest across (its joined cell's furthest atom, of O, moved 1.02 Å)"], "bonding": "shortest distance across 2.00 Å (W–O, the film's atom first); contacts within 1.17 times their covalent radii and 0.7 Å of both atoms' shortest: W–O 9.6 per nm² at 2.00–2.28 Å, W–La 4.3 per nm² at 3.09–3.84 Å", "structure": {"cell_A": [[-1.962, 10.195, 0.0], [-7.848, -6.797, 0.0], [0.0, 0.0, 44.8]], "symbols": "O La O La O O La O La O O La O La O O La O La O O La O La O O La O La O O La O La O O La O La O O La O La O O La O La O O La O La O O La O La O O La O La O O La O La O O La O La O O La O La O O La O La O O La O La O O La O La O O La O La O O La O La O Zr W Zr W W W Zr W Zr W W W Zr W Zr W W W Zr W Zr W W W Zr W Zr W W W Zr W Zr W W W Zr W Zr W W W Zr W Zr W W W Zr W Zr W W W Zr W Zr W W W Zr W Zr W W W Zr W Zr W W W", "substrate_atoms": 105, "positions_from_the_learned_potential_A": [[-5.89, -1.14, 7.2], [-3.93, -2.27, 7.83], [-5.88, -3.39, 9.36], [-5.89, -1.13, 10.86], [-3.92, -2.26, 11.53], [-5.89, -1.13, 13.3], [-3.92, -2.27, 13.96], [-5.89, -3.4, 15.45], [-5.89, -1.13, 16.94], [-3.92, -2.27, 17.6], [-5.9, -1.11, 19.33], [-3.93, -2.29, 19.97], [-5.84, -3.33, 21.68], [-5.54, -1.19, 23.22], [-3.51, -2.62, 24.21], [-7.85, 2.26, 7.2], [-5.89, 1.13, 7.83], [-7.85, 0.01, 9.36], [-7.85, 2.26, 10.86], [-5.88, 1.13, 11.53], [-7.85, 2.27, 13.3], [-5.89, 1.13, 13.96], [-7.85, 0.0, 15.45], [-7.85, 2.27, 16.94], [-5.89, 1.13, 17.6], [-7.83, 2.24, 19.55], [-5.84, 1.06, 20.07], [-7.3, -0.34, 21.85], [-7.57, 2.12, 23.12], [-5.4, 1.16, 23.74], [-3.93, 2.26, 7.2], [-1.96, 1.13, 7.83], [-3.92, 0.01, 9.36], [-3.93, 2.26, 10.86], [-1.96, 1.13, 11.53], [-3.92, 2.27, 13.3], [-1.96, 1.13, 13.96], [-3.92, 0.0, 15.45], [-3.92, 2.27, 16.94], [-1.96, 1.13, 17.6], [-3.93, 2.29, 19.48], [-1.95, 1.14, 20.0], [-3.9, -0.41, 21.58], [-3.77, 2.73, 23.17], [-2.29, 0.93, 23.79], [-5.89, 5.66, 7.2], [-3.93, 4.53, 7.83], [-5.88, 3.4, 9.36], [-5.89, 5.66, 10.86], [-3.92, 4.53, 11.53], [-5.89, 5.66, 13.3], [-3.92, 4.53, 13.96], [-5.89, 3.4, 15.45], [-5.89, 5.66, 16.94], [-3.92, 4.53, 17.6], [-5.96, 5.57, 19.39], [-3.95, 4.6, 20.01], [-5.73, 3.45, 21.78], [-6.02, 5.67, 22.86], [-3.87, 5.12, 23.73], [-7.85, -4.53, 7.2], [-7.85, 4.53, 7.83], [-7.85, -6.79, 9.36], [-7.85, -4.53, 10.86], [-7.85, 4.53, 11.53], [-7.85, -4.53, 13.3], [-7.85, 4.53, 13.96], [0.0, 0.0, 15.45], [-7.85, -4.53, 16.94], [-7.85, 4.53, 17.6], [-7.85, -4.5, 19.37], [-7.94, 4.53, 20.03], [-0.3, 0.45, 21.62], [-8.06, -4.66, 23.27], [-7.91, 4.4, 23.64], [-1.96, 5.66, 7.2], [-7.85, -2.27, 7.83], [-1.96, 3.4, 9.36], [-1.96, 5.66, 10.86], [-7.85, -2.26, 11.53], [-1.96, 5.66, 13.3], [-7.85, -2.27, 13.96], [-1.96, 3.4, 15.45], [-1.96, 5.66, 16.94], [-7.85, -2.27, 17.6], [-1.92, 5.66, 19.47], [-7.76, -2.26, 20.08], [-1.77, 3.59, 21.91], [-1.64, 5.8, 23.11], [-7.73, -2.14, 24.45], [-1.96, -1.14, 7.2], [-1.96, 7.92, 7.83], [-3.92, 6.8, 9.36], [-1.96, -1.13, 10.86], [-1.96, 7.93, 11.53], [-1.96, -1.13, 13.3], [-1.96, 7.93, 13.96], [-3.92, 6.8, 15.45], [-1.96, -1.13, 16.94], [-1.96, 7.93, 17.6], [-1.93, -1.09, 19.37], [-2.02, 7.91, 20.02], [-4.15, 6.84, 21.34], [-1.87, -1.23, 22.82], [-1.75, 7.98, 22.49], [-1.81, 7.15, 37.6], [-6.71, 0.92, 37.12], [-4.75, 6.59, 36.58], [-8.19, 0.63, 34.93], [-2.3, 5.73, 34.93], [-2.79, 8.28, 34.93], [-4.76, 6.58, 33.23], [-1.81, 7.14, 32.68], [-6.72, 0.91, 32.12], [-3.3, 6.86, 30.4], [-9.18, 1.75, 30.46], [-3.77, -2.48, 30.41], [-6.72, 0.9, 28.76], [-4.75, 6.6, 28.13], [-1.87, 7.09, 27.57], [-6.24, 6.45, 25.91], [-4.27, 8.1, 25.92], [-3.79, 5.35, 25.69], [-4.75, -1.34, 37.6], [-1.81, -0.78, 37.12], [-7.7, -1.91, 36.58], [-3.29, -1.07, 34.93], [-5.25, -2.76, 34.93], [-5.73, -0.22, 34.93], [-7.7, -1.92, 33.23], [-4.76, -1.35, 32.68], [-1.82, -0.79, 32.12], [-6.22, -1.64, 30.43], [-4.26, 0.06, 30.4], [-8.68, -0.79, 30.43], [-1.81, -0.78, 28.71], [-7.7, -1.94, 28.22], [-4.75, -1.31, 27.54], [-1.39, 4.55, 26.05], [-7.23, -0.56, 26.01], [-6.73, -3.18, 26.01], [-0.83, 2.06, 37.6], [-5.73, -4.18, 37.12], [-3.77, 1.49, 36.58], [-7.21, -4.47, 34.93], [-1.32, 0.63, 34.93], [-1.81, 3.18, 34.93], [-3.78, 1.48, 33.23], [-0.83, 2.04, 32.68], [-5.74, -4.19, 32.12], [-2.3, 1.76, 30.44], [-8.19, -3.34, 30.43], [-4.76, 2.61, 30.45], [-5.71, -4.19, 28.73], [-3.79, 1.43, 28.21], [-0.78, 2.02, 27.58], [-5.31, 1.13, 25.74], [-3.37, 2.91, 26.26], [-2.64, 0.49, 25.71], [-5.73, 3.76, 37.6], [-2.79, 4.32, 37.12], [-8.68, 3.19, 36.58], [-4.27, 4.03, 34.93], [-6.23, 2.33, 34.93], [-6.72, 4.88, 34.93], [-8.68, 3.18, 33.23], [-5.74, 3.74, 32.68], [-2.8, 4.31, 32.12], [-7.2, 3.46, 30.43], [-5.25, 5.17, 30.41], [-7.7, -5.89, 30.43], [-2.81, 4.31, 28.78], [-8.67, 3.2, 28.24], [-5.76, 3.78, 27.58], [-2.25, 9.69, 26.08], [-8.02, 4.56, 25.64], [-7.69, 1.97, 26.19]], "relaxed_positions_A": [[-5.89, -1.14, 7.2], [-3.93, -2.27, 7.83], [-5.88, -3.39, 9.36], [-5.89, -1.13, 10.86], [-3.92, -2.26, 11.53], [-5.89, -1.13, 13.3], [-3.92, -2.27, 13.96], [-5.89, -3.4, 15.45], [-5.89, -1.13, 16.94], [-3.92, -2.27, 17.6], [-5.9, -1.11, 19.3], [-3.93, -2.27, 20.0], [-5.84, -3.31, 21.63], [-5.57, -1.19, 23.26], [-3.49, -2.62, 24.2], [-7.85, 2.26, 7.2], [-5.89, 1.13, 7.83], [-7.85, 0.01, 9.36], [-7.85, 2.26, 10.86], [-5.88, 1.13, 11.53], [-7.85, 2.27, 13.3], [-5.89, 1.13, 13.96], [-7.85, 0.0, 15.45], [-7.85, 2.27, 16.94], [-5.89, 1.13, 17.6], [-7.83, 2.24, 19.54], [-5.83, 1.05, 20.11], [-7.3, -0.35, 21.8], [-7.59, 2.15, 23.11], [-5.42, 1.17, 23.7], [-3.93, 2.26, 7.2], [-1.96, 1.13, 7.83], [-3.92, 0.01, 9.36], [-3.93, 2.26, 10.86], [-1.96, 1.13, 11.53], [-3.92, 2.27, 13.3], [-1.96, 1.13, 13.96], [-3.92, 0.0, 15.45], [-3.92, 2.27, 16.94], [-1.96, 1.13, 17.6], [-3.93, 2.29, 19.47], [-1.95, 1.13, 20.04], [-3.89, -0.34, 21.52], [-3.77, 2.7, 23.14], [-2.31, 0.91, 23.77], [-5.89, 5.66, 7.2], [-3.93, 4.53, 7.83], [-5.88, 3.4, 9.36], [-5.89, 5.66, 10.86], [-3.92, 4.53, 11.53], [-5.89, 5.66, 13.3], [-3.92, 4.53, 13.96], [-5.89, 3.4, 15.45], [-5.89, 5.66, 16.94], [-3.92, 4.53, 17.6], [-5.96, 5.58, 19.37], [-3.96, 4.61, 20.04], [-5.75, 3.46, 21.73], [-6.02, 5.66, 22.88], [-3.86, 5.11, 23.69], [-7.85, -4.53, 7.2], [-7.85, 4.53, 7.83], [-7.85, -6.79, 9.36], [-7.85, -4.53, 10.86], [-7.85, 4.53, 11.53], [-7.85, -4.53, 13.3], [-7.85, 4.53, 13.96], [0.0, 0.0, 15.45], [-7.85, -4.53, 16.94], [-7.85, 4.53, 17.6], [-7.84, -4.5, 19.35], [-7.94, 4.53, 20.07], [-0.26, 0.42, 21.59], [-8.06, -4.65, 23.32], [-7.92, 4.43, 23.61], [-1.96, 5.66, 7.2], [-7.85, -2.27, 7.83], [-1.96, 3.4, 9.36], [-1.96, 5.66, 10.86], [-7.85, -2.26, 11.53], [-1.96, 5.66, 13.3], [-7.85, -2.27, 13.96], [-1.96, 3.4, 15.45], [-1.96, 5.66, 16.94], [-7.85, -2.27, 17.6], [-1.92, 5.66, 19.46], [-7.76, -2.26, 20.11], [-1.77, 3.56, 21.86], [-1.64, 5.78, 23.13], [-7.7, -2.14, 24.47], [-1.96, -1.14, 7.2], [-1.96, 7.92, 7.83], [-3.92, 6.8, 9.36], [-1.96, -1.13, 10.86], [-1.96, 7.93, 11.53], [-1.96, -1.13, 13.3], [-1.96, 7.93, 13.96], [-3.92, 6.8, 15.45], [-1.96, -1.13, 16.94], [-1.96, 7.93, 17.6], [-1.92, -1.1, 19.35], [-2.02, 7.91, 20.05], [-4.16, 6.83, 21.31], [-1.85, -1.24, 22.86], [-1.75, 7.96, 22.49], [-1.81, 7.15, 37.64], [-6.71, 0.92, 37.16], [-4.75, 6.59, 36.62], [-8.19, 0.63, 34.97], [-2.3, 5.73, 34.97], [-2.79, 8.27, 34.97], [-4.76, 6.58, 33.27], [-1.81, 7.14, 32.72], [-6.72, 0.91, 32.15], [-3.29, 6.87, 30.42], [-9.17, 1.76, 30.48], [-3.77, -2.48, 30.44], [-6.71, 0.9, 28.78], [-4.74, 6.59, 28.15], [-1.86, 7.1, 27.55], [-6.23, 6.42, 25.93], [-4.26, 8.09, 25.94], [-3.78, 5.33, 25.68], [-4.75, -1.34, 37.64], [-1.81, -0.78, 37.16], [-7.69, -1.91, 36.62], [-3.29, -1.07, 34.97], [-5.24, -2.76, 34.97], [-5.73, -0.22, 34.97], [-7.7, -1.92, 33.27], [-4.76, -1.35, 32.72], [-1.81, -0.79, 32.15], [-6.22, -1.64, 30.45], [-4.27, 0.06, 30.44], [-8.69, -0.78, 30.45], [-1.81, -0.77, 28.73], [-7.7, -1.93, 28.23], [-4.74, -1.32, 27.53], [-1.39, 4.57, 26.04], [-7.22, -0.53, 26.01], [-6.72, -3.18, 26.04], [-0.83, 2.06, 37.64], [-5.73, -4.18, 37.16], [-3.77, 1.49, 36.62], [-7.21, -4.47, 34.97], [-1.32, 0.63, 34.97], [-1.81, 3.18, 34.97], [-3.77, 1.48, 33.27], [-0.83, 2.04, 32.72], [-5.74, -4.19, 32.15], [-2.3, 1.77, 30.46], [-8.19, -3.34, 30.46], [-4.76, 2.61, 30.46], [-5.71, -4.17, 28.74], [-3.8, 1.42, 28.22], [-0.79, 2.02, 27.58], [-5.32, 1.16, 25.71], [-3.35, 2.91, 26.24], [-2.69, 0.46, 25.72], [-5.73, 3.76, 37.64], [-2.79, 4.32, 37.16], [-8.67, 3.19, 36.62], [-4.27, 4.03, 34.97], [-6.23, 2.33, 34.97], [-6.71, 4.88, 34.97], [-8.68, 3.18, 33.27], [-5.74, 3.74, 32.72], [-2.79, 4.31, 32.15], [-7.2, 3.47, 30.45], [-5.25, 5.17, 30.44], [-7.69, -5.88, 30.45], [-2.82, 4.32, 28.78], [-8.67, 3.2, 28.25], [-5.76, 3.78, 27.59], [-2.24, 9.69, 26.09], [-8.02, 4.58, 25.62], [-7.68, 1.98, 26.19]], "largest_force_eV_per_A": 0.077}, "run_times": ["structure search with the learned potential PET-MAD and D3 (177 atoms): 275 s on 16 vCPUs (Intel Xeon).", "r²SCAN+rVV10 potentials and edges of a bulk crystal in our DFT code (5 atoms): 6 s on 16 vCPUs (AMD EPYC).", "HSE06 band edges of a bulk crystal in our DFT code (5 atoms): 7 s on 16 vCPUs (AMD EPYC).", "r²SCAN+rVV10 relaxation of a slab in our DFT code, 8 runs (72 to 177 atoms): 64 to 3,705 s each on 16 vCPUs (AMD EPYC, Intel Xeon).", "r²SCAN+rVV10 single point of a slab in our DFT code, 3 runs (177 atoms): 274 to 294 s each on 60 vCPUs (AMD EPYC, Intel Xeon).", "r²SCAN+rVV10 single point of a slab in our DFT code, 4 runs (72 to 105 atoms): 56 to 166 s each on 16 vCPUs (AMD EPYC, Intel Xeon)."]}